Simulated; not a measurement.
{"material": "P2₁/c GeS₂(001) on Fm-3m NaBr(110)", "family": "junctions of semiconductors and insulators", "design": {"substrate": "NaBr", "film": "GeS2", "fit": 1}, "method": "One abrupt interface between two stoichiometric slabs in vacuum, at 0 K, with the film strained to the substrate. Indices are on the axes of each space group's standard setting. Each crystal was relaxed beforehand in r²SCAN+rVV10 in VASP. The learned potential PET-MAD ranked its faces and endings, and with D3 chose the arrangement, and but for magnetic metals and some other magnets set the film's thinning and inner displacements and each slab's far face, which DFT holds as they are. r²SCAN+rVV10 in our DFT code (PAW, 480 eV, dipole correction) relaxed up to 6 Å on each side of the interface, and the same atoms of each slab alone, for up to three pairs of endings. The values are those of the pair with the highest work of separation less the cost of its two cuts, which is the potential's less what the bare slabs gain in DFT. Band edges are those of the unstrained bulk crystals in HSE06, plus any spin–orbit shift from r²SCAN in VASP, lined up by the atoms' potentials in each slab's middle, and followed to the interface along any field there.", "check_against_measurements": {"summary": "The valence offsets were compared with published measurements on 103 pairs, whatever face was measured, and the conduction offsets on 40, many of them derived from measured gaps. They were 0.91 and 0.93 eV off (root mean square). Half of the valence offsets were within 0.38 eV, but 19 missed by over 1 eV, and the worst by 3.9 eV. Sorted afterwards, those with a face that is said to be made neutral by a partly filled plane, or with a warning of a field, did no better than predicting no change, and those with a gap of over 6 eV were about 1.2 eV off. The work and the dipole are unchecked. About a fifth of the library was added after this comparison: most of its magnets, ordered alloys and semimetals, every crystal of over 24 atoms, and those with Pr, Nd or a noble gas.", "properties": {"valence offset": {"bar": "missed, with a mean error in a change of 0.92 eV, against a bar of 0.35 and 1.76 for predicting no change", "least_change_taken_as_resolved": "0.95 eV"}, "conduction offset": {"bar": "missed, with a mean error in a change of 0.70 eV, against a bar of 0.35 and 1.42 for predicting no change", "least_change_taken_as_resolved": "0.95 eV"}}}, "known_limit": "Our DFT code often warns that a k-mesh, which is shifted off Γ, lacks the crystal's symmetry. For 107 bulk crystals with that warning, the HSE06 gaps were within 0.1 eV of VASP's. Its effect on the slabs is untested.", "warnings": ["Only those faces of GeS₂ that have small cells were tried, so it may have one of lower energy.", "Nothing tests how far the two crystals would react in time, or whether this interface could be grown. Other faces, endings or oxygen contents can give very different values."], "substrate": {"formula": "NaBr", "space_group": "Fm-3m", "lattice_lengths_A": [5.89, 5.89, 5.89], "face": "(110)", "cells_in_the_ending": 1, "outer_planes_before_relaxing": "NaBr, NaBr at 2.1 Å", "on_the_relaxed_bare_face": "each element's outermost atom lies at a depth of 0.0 Å for Br and 0.2 Å for Na", "hse06_gap_eV": 5.34, "r2scan_rvv10_gap_without_spin_orbit_coupling_eV": 5.01, "spin_orbit_coupling_included": true, "bare_ionisation_energy_eV": 6.92, "bare_electron_affinity_eV": 1.59}, "film": {"formula": "GeS2", "space_group": "P2_1/c", "lattice_lengths_A": [6.717, 16.117, 11.461], "face": "(001)", "cells_in_the_ending": 1, "outer_planes_before_relaxing": "S₅, S at 0.5 Å, Ge₄S₂ at 1.3 Å, Ge₄S₂ at 2.2 Å", "on_the_relaxed_bare_face": "each element's outermost atom lies at a depth of 0.0 Å for S and 1.3 Å for Ge", "note": "The lattice lengths are the unstrained crystal's, and the bare levels the strained film's.", "hse06_gap_eV": 3.46, "r2scan_rvv10_gap_without_spin_orbit_coupling_eV": 2.72, "spin_orbit_coupling_included": true, "bare_ionisation_energy_eV": 7.14, "bare_electron_affinity_eV": 3.68}, "fit": "2 cells of GeS₂(001) on 9 of NaBr(110), with [100] along [3-3-2], in 220.8 Å² and 354 atoms; the film is strained by +3.7% and −1.7% in the plane and −0.5% along its normal", "values": {"valence_offset_eV": -0.2, "conduction_offset_eV": -2.08, "work_of_separation_J_per_m2": 0.18, "shortest_distance_across_A": 2.94, "interface_dipole_eV": 0.02, "alignment": "staggered (type II), with the lower conduction edge in GeS₂ and the higher valence edge in NaBr"}, "standard_errors": {}, "definitions": {"valence_offset_eV": "The film's valence edge less the substrate's.", "conduction_offset_eV": "The film's conduction edge less the substrate's.", "work_of_separation_J_per_m2": "The energy to part the interface into two relaxed slabs, with the film still strained.", "shortest_distance_across_A": "The shortest distance between an atom of the substrate and one of the film.", "interface_dipole_eV": "How far joining raises the film's levels against the substrate's, from where a common vacuum level puts them."}, "search": ["the learned potential PET-MAD, with D3's dispersion, relaxed 32 placings, and has a work of separation of 0.21 J/m² for this one", "NaBr ends, before relaxing and in one cell of its face, in NaBr, NaBr at 2.1 Å", "GeS₂ ends, before relaxing and in one cell of its face, in S₅, S at 0.5 Å, Ge₄S₂ at 1.3 Å, Ge₄S₂ at 2.2 Å"], "other_endings": [], "bonding": "shortest distance across 2.94 Å (S–Na, the film's atom first); contacts within 1.17 times their covalent radii and 0.7 Å of both atoms' shortest: S–Na 1.4 per nm² at 2.94–3.07 Å", "structure": {"cell_A": [[12.495, 5.89, 0.0], [-12.495, 11.78, 0.0], [0.0, 0.0, 53.76]], "symbols": "Na Br Na Br Na Br Na Br Na Br Na Br Na Br Na Br Na Br Na Br Na Br Na Br Na Br Na Br Na Br Na Br Na Br Na Br Na Br Na Br Na Br Na Br Na Br Na Br Na Br Na Br Na Br Na Br Na Br Na Br Na Br Na Br Na Br Na Br Na Br Na Br Na Br Na Br Na Br Na Br Na Br Na Br Na Br Na Br Na Br Na Br Na Br Na Br Na Br Na Br Na Br Na Br Na Br Na Br Na Br Na Br Na Br Na Br Na Br Na Br Na Br Na Br Na Br Na Br Na Br Na Br Na Br Na Br Na Br Na Br Na Br Na Br Na Br Na Br Na Br Na Br Na Br Na Br Na Br Na Br Na Br S S S S S S S Ge S Ge Ge Ge Ge Ge Ge S Ge S S S S S S S S S S S S S S Ge S Ge Ge Ge Ge Ge Ge S Ge S S S S S S S S S S S S S S Ge S Ge Ge Ge Ge Ge Ge S Ge S S S S S S S S S S S S S S Ge S Ge Ge Ge Ge Ge Ge S Ge S S S S S S S S S S S S S S Ge S Ge Ge Ge Ge Ge Ge S Ge S S S S S S S S S S S S S S Ge S Ge Ge Ge Ge Ge Ge S Ge S S S S S S S S S S S S S S Ge S Ge Ge Ge Ge Ge Ge S Ge S S S S S S S S S S S S S S Ge S Ge Ge Ge Ge Ge Ge S Ge S S S S S S S", "substrate_atoms": 162, "positions_from_the_learned_potential_A": [[-8.33, 11.78, 7.13], [4.17, 2.94, 6.9], [-6.24, 14.73, 8.94], [-6.25, 11.78, 9.06], [-8.33, 11.78, 11.15], [4.17, 2.94, 11.1], [6.25, 2.95, 13.2], [-6.25, 11.78, 13.2], [-8.33, 11.78, 15.28], [4.16, 2.95, 15.28], [6.25, 2.95, 17.36], [-6.25, 11.78, 17.36], [-8.32, 11.78, 19.44], [4.19, 2.95, 19.39], [-6.19, 14.75, 21.57], [-6.23, 11.81, 21.54], [-8.38, 11.84, 23.45], [4.15, 3.02, 23.39], [-4.17, 5.89, 7.13], [-4.16, 8.83, 6.9], [-2.07, 8.84, 8.94], [-2.08, 5.89, 9.06], [-4.17, 5.89, 11.15], [-4.16, 8.83, 11.1], [-2.08, 8.84, 13.2], [-2.08, 5.89, 13.2], [-4.16, 5.89, 15.28], [-4.16, 8.84, 15.28], [-2.08, 8.84, 17.36], [-2.08, 5.89, 17.36], [-4.17, 5.9, 19.47], [-4.16, 8.84, 19.44], [-2.1, 8.81, 21.65], [-2.12, 5.87, 21.58], [-4.19, 5.92, 23.62], [-4.24, 8.9, 23.57], [-4.17, 11.78, 7.13], [-4.16, 14.72, 6.9], [-2.07, 14.73, 8.94], [-2.08, 11.78, 9.06], [-4.17, 11.78, 11.15], [-4.16, 14.72, 11.1], [-2.08, 14.73, 13.2], [-2.08, 11.78, 13.2], [-4.16, 11.78, 15.28], [-4.16, 14.73, 15.28], [-2.08, 14.73, 17.36], [-2.08, 11.78, 17.36], [-4.15, 11.77, 19.47], [-4.14, 14.72, 19.45], [-2.09, 14.69, 21.66], [-2.07, 11.75, 21.59], [-4.16, 11.81, 23.58], [-4.19, 14.72, 23.65], [12.49, 5.89, 7.13], [0.01, 2.94, 6.9], [2.09, 2.95, 8.94], [-10.41, 11.78, 9.06], [12.49, 5.89, 11.15], [0.0, 2.94, 11.1], [2.08, 2.95, 13.2], [-10.41, 11.78, 13.2], [0.0, 0.0, 15.28], [0.0, 2.95, 15.28], [2.08, 2.95, 17.36], [-10.41, 11.78, 17.36], [12.48, 5.88, 19.45], [-0.03, 2.95, 19.4], [2.1, 2.94, 21.44], [-10.44, 11.77, 21.49], [0.01, 17.55, 23.54], [0.08, 2.87, 23.39], [-0.0, 5.89, 7.13], [0.01, 8.83, 6.9], [2.09, 8.84, 8.94], [2.08, 5.89, 9.06], [-0.0, 5.89, 11.15], [0.0, 8.83, 11.1], [2.08, 8.84, 13.2], [2.08, 5.89, 13.2], [0.0, 5.89, 15.28], [-0.0, 8.84, 15.28], [2.08, 8.84, 17.36], [2.08, 5.89, 17.36], [-0.02, 5.89, 19.46], [-0.02, 8.83, 19.45], [2.05, 8.82, 21.57], [2.1, 5.89, 21.52], [0.02, 5.75, 23.49], [-0.0, 8.68, 23.62], [-0.0, 11.78, 7.13], [0.01, 14.72, 6.9], [2.09, 14.73, 8.94], [2.08, 11.78, 9.06], [-0.0, 11.78, 11.15], [0.0, 14.72, 11.1], [2.08, 14.73, 13.2], [2.08, 11.78, 13.2], [0.0, 11.78, 15.28], [-0.0, 14.73, 15.28], [2.08, 14.73, 17.36], [2.08, 11.78, 17.36], [-0.01, 11.77, 19.46], [-0.02, 14.72, 19.43], [2.08, 14.7, 21.51], [2.08, 11.75, 21.52], [0.05, 11.59, 23.54], [0.1, 14.59, 23.53], [4.16, 5.89, 7.13], [4.17, 8.83, 6.9], [6.26, 8.84, 8.94], [6.25, 5.89, 9.06], [4.16, 5.89, 11.15], [4.17, 8.83, 11.1], [6.25, 8.84, 13.2], [6.25, 5.89, 13.2], [4.16, 5.89, 15.28], [4.16, 8.84, 15.28], [6.25, 8.84, 17.36], [6.25, 5.89, 17.36], [4.17, 5.9, 19.45], [4.18, 8.84, 19.43], [6.29, 8.88, 21.62], [6.25, 5.93, 21.54], [4.18, 6.01, 23.52], [4.15, 8.93, 23.49], [4.16, 11.78, 7.13], [-8.32, 8.83, 6.9], [-6.24, 8.84, 8.94], [6.25, 11.78, 9.06], [4.16, 11.78, 11.15], [-8.33, 8.83, 11.1], [-6.25, 8.84, 13.2], [-6.25, 5.89, 13.2], [4.16, 11.78, 15.28], [-8.33, 8.84, 15.28], [-6.25, 8.84, 17.36], [-6.25, 5.89, 17.36], [4.18, 11.77, 19.46], [-8.32, 8.83, 19.41], [-6.27, 8.87, 21.58], [-6.25, 5.92, 21.59], [4.11, 11.89, 23.57], [-8.4, 8.92, 23.51], [8.33, 5.89, 7.13], [8.34, 8.83, 6.9], [-2.07, 2.95, 8.94], [10.41, 5.89, 9.06], [8.33, 5.89, 11.15], [8.33, 8.83, 11.1], [-2.08, 2.95, 13.2], [10.41, 5.89, 13.2], [8.33, 5.89, 15.28], [8.33, 8.84, 15.28], [-2.08, 2.95, 17.36], [10.41, 5.89, 17.36], [8.34, 5.89, 19.46], [8.33, 8.83, 19.45], [-2.13, 2.92, 21.62], [10.41, 5.86, 21.58], [8.31, 5.93, 23.52], [8.34, 8.86, 23.7], [2.04, 8.9, 46.86], [5.23, 10.3, 46.83], [2.66, 12.99, 46.74], [2.12, 5.26, 46.58], [-4.37, 13.6, 46.53], [4.15, 2.32, 46.47], [-6.84, 10.99, 45.64], [-4.71, 11.6, 45.6], [6.86, 5.07, 45.49], [3.75, 9.35, 45.47], [2.47, 3.38, 45.45], [0.38, 8.45, 45.45], [-4.84, 14.89, 44.79], [3.62, 12.71, 44.74], [-7.69, 12.83, 44.78], [-0.49, 10.33, 44.67], [2.68, 6.17, 44.62], [4.51, 7.45, 44.59], [3.23, 10.72, 43.81], [0.99, 7.28, 43.66], [2.51, 14.27, 43.6], [3.02, 4.29, 43.48], [-9.36, 12.31, 43.4], [-6.27, 13.89, 43.4], [1.2, 11.08, 41.09], [4.34, 12.63, 41.09], [4.45, 8.8, 41.01], [-7.57, 10.63, 40.85], [6.43, 5.81, 40.82], [4.17, 2.39, 40.65], [2.89, 5.67, 39.9], [4.75, 6.92, 39.85], [-4.6, 14.53, 39.77], [2.65, 12.11, 39.73], [-8.7, 12.17, 39.71], [-0.2, 10.04, 39.68], [7.01, 4.64, 39.03], [4.98, 9.74, 39.04], [3.65, 3.77, 39.01], [0.58, 8.07, 38.98], [-0.34, 13.32, 38.85], [1.8, 13.94, 38.82], [3.28, 10.8, 38.07], [-0.65, 11.31, 37.92], [5.3, 7.86, 37.89], [-7.73, 11.9, 37.71], [2.16, 2.81, 37.66], [5.34, 4.23, 37.62], [2.27, 8.81, 35.41], [5.45, 10.25, 35.37], [2.84, 12.93, 35.32], [2.3, 5.18, 35.14], [-4.23, 13.53, 35.11], [4.32, 2.23, 34.97], [-6.69, 10.89, 34.21], [-4.55, 11.51, 34.18], [7.02, 4.97, 34.05], [3.96, 9.28, 34.02], [2.62, 3.3, 33.99], [0.59, 8.41, 33.99], [-4.7, 14.79, 33.34], [3.81, 12.66, 33.32], [-7.54, 12.72, 33.3], [-0.29, 10.3, 33.26], [2.86, 6.11, 33.18], [4.71, 7.38, 33.14], [3.43, 10.66, 32.37], [1.18, 7.23, 32.21], [2.68, 14.2, 32.19], [3.16, 4.23, 32.03], [-9.22, 12.19, 31.94], [-6.09, 13.76, 31.94], [1.34, 10.99, 29.51], [4.45, 12.45, 29.52], [4.56, 8.81, 29.43], [-7.47, 10.5, 29.36], [6.56, 5.76, 29.49], [4.32, 2.3, 29.24], [3.07, 5.6, 28.41], [4.93, 6.86, 28.44], [-4.41, 14.48, 28.58], [2.78, 12.0, 28.12], [-8.56, 12.1, 28.29], [-0.11, 9.98, 28.15], [7.19, 4.53, 27.75], [5.09, 9.61, 27.4], [3.83, 3.68, 27.57], [0.74, 8.04, 27.5], [-0.21, 13.35, 27.41], [1.95, 13.82, 27.18], [3.38, 10.68, 26.42], [-0.66, 11.35, 26.46], [5.51, 7.66, 26.43], [-7.57, 11.87, 26.28], [2.33, 2.75, 26.21], [5.61, 4.03, 26.26], [-4.2, 5.96, 46.86], [-1.01, 7.35, 46.83], [-3.59, 10.05, 46.74], [8.36, 8.21, 46.58], [-10.62, 10.66, 46.53], [10.39, 5.26, 46.47], [-0.59, 13.93, 45.64], [1.54, 14.54, 45.6], [0.61, 2.12, 45.49], [-2.5, 6.4, 45.47], [8.71, 6.32, 45.45], [6.62, 11.39, 45.45], [-11.09, 11.95, 44.79], [-2.63, 9.77, 44.74], [-1.45, 15.78, 44.78], [-6.73, 7.39, 44.67], [8.92, 9.12, 44.62], [-1.73, 4.5, 44.59], [-3.02, 7.77, 43.81], [7.24, 10.23, 43.66], [-3.74, 11.33, 43.6], [9.27, 7.24, 43.48], [-3.12, 15.25, 43.4], [-0.02, 16.83, 43.4], [-5.05, 8.13, 41.09], [-1.91, 9.68, 41.09], [-1.8, 5.86, 41.01], [-1.32, 13.58, 40.85], [0.18, 2.87, 40.82], [10.42, 5.33, 40.65], [9.13, 8.62, 39.9], [-1.5, 3.98, 39.85], [-10.84, 11.59, 39.77], [-3.6, 9.16, 39.73], [-2.45, 15.12, 39.71], [-6.44, 7.1, 39.68], [0.76, 1.7, 39.03], [-1.27, 6.79, 39.04], [9.9, 6.72, 39.01], [6.82, 11.02, 38.98], [-6.59, 10.38, 38.85], [-4.45, 11.0, 38.82], [-2.96, 7.86, 38.07], [-6.9, 8.36, 37.92], [-0.95, 4.91, 37.89], [-1.48, 14.84, 37.71], [8.41, 5.75, 37.66], [-0.91, 1.29, 37.62], [-3.98, 5.86, 35.41], [-0.8, 7.3, 35.37], [-3.41, 9.99, 35.32], [8.55, 8.12, 35.14], [-10.48, 10.58, 35.11], [10.57, 5.18, 34.97], [-0.44, 13.83, 34.21], [1.69, 14.46, 34.18], [0.77, 2.02, 34.05], [-2.29, 6.34, 34.02], [8.87, 6.24, 33.99], [-5.65, 5.46, 33.99], [-10.94, 11.84, 33.34], [-2.44, 9.71, 33.32], [-1.29, 15.66, 33.3], [-6.54, 7.35, 33.26], [9.11, 9.06, 33.18], [-1.54, 4.43, 33.14], [-2.82, 7.72, 32.37], [7.43, 10.17, 32.21], [-3.57, 11.25, 32.19], [9.4, 7.18, 32.03], [-2.97, 15.14, 31.94], [0.16, 16.7, 31.94], [-4.87, 7.91, 29.54], [-1.82, 9.62, 29.54], [-1.64, 5.86, 29.56], [-1.04, 13.56, 29.48], [0.33, 2.84, 29.4], [10.57, 5.34, 29.37], [9.29, 8.62, 28.48], [-1.34, 3.96, 28.45], [-10.7, 11.54, 28.3], [-3.48, 9.02, 28.17], [-2.27, 15.1, 28.45], [-6.33, 6.95, 28.15], [0.95, 1.69, 27.61], [-1.1, 6.77, 27.58], [10.07, 6.68, 27.7], [6.91, 10.92, 27.28], [-6.51, 10.23, 27.36], [-4.38, 10.86, 27.31], [-2.74, 7.82, 26.48], [-6.83, 8.24, 26.42], [-0.77, 4.87, 26.46], [-1.43, 14.9, 26.4], [8.6, 5.65, 26.39], [-0.78, 1.26, 26.26]], "relaxed_positions_A": [[-8.33, 11.78, 7.13], [4.17, 2.94, 6.9], [-6.24, 14.73, 8.94], [-6.25, 11.78, 9.06], [-8.33, 11.78, 11.15], [4.17, 2.94, 11.1], [6.25, 2.95, 13.2], [-6.25, 11.78, 13.2], [-8.33, 11.78, 15.28], [4.16, 2.95, 15.28], [6.25, 2.95, 17.36], [-6.25, 11.78, 17.36], [-8.32, 11.78, 19.42], [4.19, 2.95, 19.42], [-6.19, 14.75, 21.57], [-6.23, 11.82, 21.53], [-8.37, 11.85, 23.41], [4.16, 3.02, 23.44], [-4.17, 5.89, 7.13], [-4.16, 8.83, 6.9], [-2.07, 8.84, 8.94], [-2.08, 5.89, 9.06], [-4.17, 5.89, 11.15], [-4.16, 8.83, 11.1], [-2.08, 8.84, 13.2], [-2.08, 5.89, 13.2], [-4.16, 5.89, 15.28], [-4.16, 8.84, 15.28], [-2.08, 8.84, 17.36], [-2.08, 5.89, 17.36], [-4.17, 5.9, 19.44], [-4.16, 8.83, 19.46], [-2.1, 8.81, 21.64], [-2.12, 5.87, 21.57], [-4.18, 5.91, 23.59], [-4.24, 8.9, 23.62], [-4.17, 11.78, 7.13], [-4.16, 14.72, 6.9], [-2.07, 14.73, 8.94], [-2.08, 11.78, 9.06], [-4.17, 11.78, 11.15], [-4.16, 14.72, 11.1], [-2.08, 14.73, 13.2], [-2.08, 11.78, 13.2], [-4.16, 11.78, 15.28], [-4.16, 14.73, 15.28], [-2.08, 14.73, 17.36], [-2.08, 11.78, 17.36], [-4.15, 11.77, 19.44], [-4.14, 14.73, 19.47], [-2.09, 14.68, 21.65], [-2.08, 11.75, 21.57], [-4.16, 11.81, 23.54], [-4.2, 14.73, 23.69], [12.49, 5.89, 7.13], [0.01, 2.94, 6.9], [2.09, 2.95, 8.94], [-10.41, 11.78, 9.06], [12.49, 5.89, 11.15], [0.0, 2.94, 11.1], [2.08, 2.95, 13.2], [-10.41, 11.78, 13.2], [0.0, 0.0, 15.28], [0.0, 2.95, 15.28], [2.08, 2.95, 17.36], [-10.41, 11.78, 17.36], [12.48, 5.89, 19.42], [-0.03, 2.95, 19.43], [2.1, 2.94, 21.44], [-10.44, 11.76, 21.49], [0.01, 17.54, 23.5], [0.09, 2.87, 23.43], [-0.0, 5.89, 7.13], [0.01, 8.83, 6.9], [2.09, 8.84, 8.94], [2.08, 5.89, 9.06], [-0.0, 5.89, 11.15], [0.0, 8.83, 11.1], [2.08, 8.84, 13.2], [2.08, 5.89, 13.2], [0.0, 5.89, 15.28], [0.0, 8.84, 15.28], [2.08, 8.84, 17.36], [2.08, 5.89, 17.36], [-0.02, 5.89, 19.43], [-0.02, 8.83, 19.47], [2.05, 8.82, 21.58], [2.11, 5.9, 21.51], [0.02, 5.76, 23.43], [-0.01, 8.67, 23.67], [-0.0, 11.78, 7.13], [0.01, 14.72, 6.9], [2.09, 14.73, 8.94], [2.08, 11.78, 9.06], [-0.0, 11.78, 11.15], [0.0, 14.72, 11.1], [2.08, 14.73, 13.2], [2.08, 11.78, 13.2], [0.0, 11.78, 15.28], [0.0, 14.73, 15.28], [2.08, 14.73, 17.36], [2.08, 11.78, 17.36], [-0.01, 11.78, 19.43], [-0.02, 14.72, 19.45], [2.09, 14.7, 21.51], [2.08, 11.75, 21.52], [0.04, 11.59, 23.49], [0.09, 14.57, 23.58], [4.16, 5.89, 7.13], [4.17, 8.83, 6.9], [6.26, 8.84, 8.94], [6.25, 5.89, 9.06], [4.16, 5.89, 11.15], [4.17, 8.83, 11.1], [6.25, 8.84, 13.2], [6.25, 5.89, 13.2], [4.16, 5.89, 15.28], [4.16, 8.84, 15.28], [6.25, 8.84, 17.36], [6.25, 5.89, 17.36], [4.17, 5.9, 19.42], [4.18, 8.84, 19.46], [6.3, 8.88, 21.62], [6.26, 5.93, 21.53], [4.19, 6.0, 23.49], [4.16, 8.94, 23.54], [4.16, 11.78, 7.13], [-8.32, 8.83, 6.9], [-6.24, 8.84, 8.94], [6.25, 11.78, 9.06], [4.16, 11.78, 11.15], [-8.33, 8.83, 11.1], [-6.25, 8.84, 13.2], [-6.25, 5.89, 13.2], [4.16, 11.78, 15.28], [-8.33, 8.84, 15.28], [-6.25, 8.84, 17.36], [-6.25, 5.89, 17.36], [4.18, 11.77, 19.44], [-8.32, 8.83, 19.43], [-6.27, 8.87, 21.58], [-6.24, 5.93, 21.58], [4.12, 11.89, 23.51], [-8.39, 8.93, 23.54], [8.33, 5.89, 7.13], [8.34, 8.83, 6.9], [-2.07, 2.95, 8.94], [10.41, 5.89, 9.06], [8.33, 5.89, 11.15], [8.33, 8.83, 11.1], [-2.08, 2.95, 13.2], [10.41, 5.89, 13.2], [8.33, 5.89, 15.28], [8.33, 8.84, 15.28], [-2.08, 2.95, 17.36], [10.41, 5.89, 17.36], [8.34, 5.89, 19.43], [8.33, 8.83, 19.47], [-2.12, 2.92, 21.62], [10.41, 5.85, 21.57], [8.31, 5.93, 23.48], [8.35, 8.86, 23.76], [2.06, 8.87, 46.85], [5.25, 10.26, 46.82], [2.68, 12.96, 46.73], [2.13, 5.23, 46.57], [-4.35, 13.57, 46.52], [4.16, 2.28, 46.46], [-6.82, 10.95, 45.63], [-4.69, 11.56, 45.59], [6.88, 5.03, 45.48], [3.76, 9.31, 45.46], [2.49, 3.34, 45.45], [0.39, 8.41, 45.44], [-4.82, 14.86, 44.78], [3.64, 12.68, 44.73], [-7.67, 12.8, 44.77], [-0.47, 10.3, 44.66], [2.69, 6.14, 44.61], [4.53, 7.41, 44.58], [3.25, 10.68, 43.8], [1.01, 7.25, 43.65], [2.53, 14.24, 43.6], [3.04, 4.26, 43.47], [-9.35, 12.27, 43.4], [-6.25, 13.85, 43.39], [1.22, 11.04, 41.08], [4.35, 12.59, 41.08], [4.47, 8.77, 41.0], [-7.55, 10.6, 40.84], [6.45, 5.78, 40.81], [4.19, 2.35, 40.64], [2.9, 5.64, 39.89], [4.77, 6.89, 39.84], [-4.58, 14.5, 39.76], [2.67, 12.07, 39.72], [-8.68, 12.14, 39.7], [-0.18, 10.01, 39.67], [7.03, 4.61, 39.03], [5.0, 9.7, 39.03], [3.67, 3.74, 39.0], [0.6, 8.04, 38.97], [-0.32, 13.29, 38.84], [1.82, 13.91, 38.81], [3.3, 10.77, 38.06], [-0.64, 11.27, 37.91], [5.32, 7.82, 37.88], [-7.71, 11.86, 37.7], [2.18, 2.77, 37.65], [5.36, 4.2, 37.61], [2.28, 8.77, 35.4], [5.47, 10.21, 35.36], [2.86, 12.9, 35.31], [2.32, 5.14, 35.13], [-4.21, 13.49, 35.1], [4.34, 2.2, 34.96], [-6.67, 10.85, 34.21], [-4.53, 11.48, 34.17], [7.04, 4.93, 34.04], [3.98, 9.25, 34.01], [2.64, 3.26, 33.98], [0.61, 8.37, 33.98], [-4.68, 14.75, 33.33], [3.83, 12.62, 33.31], [-7.52, 12.68, 33.29], [-0.27, 10.26, 33.25], [2.88, 6.08, 33.17], [4.73, 7.34, 33.13], [3.45, 10.63, 32.36], [1.2, 7.19, 32.2], [2.69, 14.16, 32.18], [3.18, 4.2, 32.02], [-9.2, 12.16, 31.93], [-6.07, 13.72, 31.93], [1.32, 11.01, 29.54], [4.45, 12.44, 29.54], [4.55, 8.81, 29.43], [-7.47, 10.49, 29.36], [6.56, 5.76, 29.5], [4.32, 2.29, 29.25], [3.07, 5.59, 28.43], [4.92, 6.85, 28.44], [-4.4, 14.48, 28.6], [2.78, 11.98, 28.14], [-8.57, 12.1, 28.29], [-0.11, 9.99, 28.16], [7.2, 4.54, 27.76], [5.09, 9.61, 27.4], [3.84, 3.67, 27.58], [0.75, 8.04, 27.53], [-0.2, 13.36, 27.42], [1.96, 13.83, 27.21], [3.36, 10.67, 26.43], [-0.65, 11.35, 26.47], [5.51, 7.65, 26.43], [-7.58, 11.87, 26.28], [2.33, 2.75, 26.21], [5.62, 4.03, 26.26], [-4.18, 5.92, 46.85], [-1.0, 7.32, 46.82], [-3.57, 10.01, 46.73], [8.38, 8.17, 46.57], [-10.6, 10.62, 46.52], [10.41, 5.23, 46.46], [-0.57, 13.9, 45.63], [1.56, 14.51, 45.59], [0.63, 2.09, 45.48], [-2.48, 6.37, 45.46], [8.73, 6.29, 45.45], [6.64, 11.36, 45.44], [-11.07, 11.91, 44.78], [-2.61, 9.73, 44.73], [-1.43, 15.74, 44.77], [-6.71, 7.35, 44.66], [8.94, 9.08, 44.61], [-1.71, 4.47, 44.58], [-3.0, 7.74, 43.8], [7.26, 10.19, 43.65], [-3.72, 11.29, 43.6], [9.28, 7.2, 43.47], [-3.1, 15.22, 43.4], [-0.0, 16.8, 43.39], [-5.03, 8.1, 41.08], [-1.89, 9.65, 41.08], [-1.78, 5.82, 41.0], [-1.3, 13.54, 40.84], [0.2, 2.83, 40.81], [10.44, 5.3, 40.64], [9.15, 8.58, 39.89], [-1.48, 3.94, 39.84], [-10.83, 11.55, 39.76], [-3.58, 9.13, 39.72], [-2.43, 15.08, 39.7], [-6.42, 7.06, 39.67], [0.78, 1.66, 39.03], [-1.25, 6.76, 39.03], [9.92, 6.68, 39.0], [6.84, 10.98, 38.97], [-6.57, 10.34, 38.84], [-4.43, 10.96, 38.81], [-2.95, 7.82, 38.06], [-6.88, 8.33, 37.91], [-0.93, 4.88, 37.88], [-1.47, 14.81, 37.7], [8.42, 5.72, 37.65], [-0.89, 1.25, 37.61], [-3.96, 5.83, 35.4], [-0.78, 7.27, 35.36], [-3.39, 9.95, 35.31], [8.57, 8.09, 35.13], [-10.46, 10.55, 35.1], [10.59, 5.14, 34.96], [-0.42, 13.8, 34.21], [1.71, 14.42, 34.17], [0.79, 1.99, 34.04], [-2.27, 6.3, 34.01], [8.89, 6.21, 33.98], [-5.63, 5.43, 33.98], [-10.92, 11.81, 33.33], [-2.42, 9.68, 33.31], [-1.27, 15.63, 33.29], [-6.52, 7.32, 33.25], [9.12, 9.02, 33.17], [-1.52, 4.4, 33.13], [-2.8, 7.68, 32.36], [7.45, 10.14, 32.2], [-3.55, 11.22, 32.18], [9.42, 7.14, 32.02], [-2.95, 15.1, 31.93], [0.17, 16.67, 31.93], [-4.88, 7.92, 29.55], [-1.83, 9.61, 29.56], [-1.66, 5.87, 29.56], [-1.04, 13.56, 29.48], [0.33, 2.85, 29.42], [10.59, 5.33, 29.39], [9.3, 8.62, 28.52], [-1.34, 3.97, 28.45], [-10.71, 11.55, 28.32], [-3.48, 9.02, 28.17], [-2.27, 15.11, 28.45], [-6.33, 6.95, 28.15], [0.94, 1.7, 27.62], [-1.09, 6.78, 27.58], [10.07, 6.68, 27.72], [6.91, 10.91, 27.29], [-6.51, 10.23, 27.35], [-4.39, 10.86, 27.33], [-2.73, 7.82, 26.49], [-6.84, 8.23, 26.42], [-0.76, 4.87, 26.47], [-1.41, 14.91, 26.4], [8.6, 5.65, 26.39], [-0.8, 1.29, 26.27]], "largest_force_eV_per_A": 0.035}, "run_times": ["structure search with the learned potential PET-MAD and D3 (354 atoms): 898 s on 16 vCPUs (AMD EPYC).", "r²SCAN+rVV10 potentials and edges of a bulk crystal in our DFT code, 2 runs (2 to 48 atoms): 4 to 17 s each on 16 vCPUs (AMD EPYC).", "HSE06 band edges of a bulk crystal in our DFT code (2 atoms): 5 s on 16 vCPUs (AMD EPYC).", "HSE06 band edges of a bulk crystal in our DFT code (48 atoms): 70 s on 60 vCPUs (Intel Xeon).", "r²SCAN+rVV10 relaxation of a slab in our DFT code (354 atoms): 619 s on 60 vCPUs (Intel Xeon).", "r²SCAN+rVV10 single point of a slab in our DFT code (354 atoms): 368 s on 60 vCPUs (Intel Xeon).", "r²SCAN+rVV10 relaxation of a slab in our DFT code, 2 runs (162 to 192 atoms): 106 to 258 s each on 16 vCPUs (AMD EPYC, Intel Xeon).", "r²SCAN+rVV10 single point of a slab in our DFT code, 2 runs (162 to 192 atoms): 96 to 179 s each on 16 vCPUs (AMD EPYC)."]}